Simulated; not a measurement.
{"series": "Clusters of 3 atoms on bare cubic TaN(100), distorted", "what_changes": "the metal", "about": "These values are gathered from the members' own records, and the series may have further members that aren't given here. A pair of members is compared in the methods that have both. The methods disagree on it if two put it in opposite orders, each by more than any stated margin, and it's otherwise too close to tell if one is within that margin. Signs are counted likewise. A percentage is null where the mean size is within the margin. Agreement between methods doesn't show that they're right.", "quantities": [{"quantity": "heaped less flat, for the whole cluster (positive if flat is lower), in eV", "methods_and_checks": ["Slab DFT in our DFT code, on the lowest flat and heaped clusters that a search with learned potentials and DFT found. Each semilocal method relaxed those, and any hybrid's or VASP's values are single points. A positive binding is a gain. One that breaks or much stretches a bond of the slab counts as reacted, and is used only where no other was found, or where most clusters react. A cluster is heaped if an atom sits on top of others, or stands over 1.2 Å above one and clearly further from the slab, so an upright one counts. Any other is called flat, and can be tilted, puckered or even three-dimensional. Either may be a saddle. This method missed our own marks against measurements. In r²SCAN+rVV10, dimers' binding on metals had a median error of 47% (0.09 eV; always guessing the measured median gives 34%), too strong in 6 of 14, with the right sign in 10 of 11 changes over 0.1 eV. Lone atoms' binding, nearly all on metals, had a median error of 26% (0.53 eV; always guessing the measured median gives 15%), too strong in 21 of 26, with the right sign in 48 of 62 changes over 0.1 eV. Whether the flat cluster of six is the lower gave the observed wetting in 50 of 59 pairs, and wrongly said 'wets' in 9 and 'does not wet' in 0, while guessing that metals alone are wetted gets 50. No nitride, silica or passivated face was among these. The search can miss a form's lowest cluster, and the slab, its mesh or a sheet's cell can be too small. A search of twice the effort from another seed, on 25 random pairs whose surface mostly stays intact, ended over 0.1 eV lower for 8 of 129 structures and as much higher for 1 (by at most 1.2 eV, or 11% of that one's binding against free atoms). It found 6 forms that the first hadn't, and missed 3. With a denser mesh (and a metal one layer thicker) or a wider sheet, the binding per atom of 12 clusters of four against free atoms moved by at most 0.09 eV (2%). Heaped less flat moved by at most 0.11 eV (10% of its mean size), but for one case whose new search missed the lowest heap, by 2.0 eV."], "members": [{"member": "Ag", "note": "Its own record lists doubts.", "PBEsol": 0.66, "RPBE": 0.34}, {"member": "Au", "note": "Its own record lists doubts.", "PBEsol": 0.95, "r²SCAN+rVV10": 1.04, "RPBE": 0.57}, {"member": "Bi", "note": "In RPBE its lone adatom is another, from a wider search. Its own record lists doubts.", "PBEsol": 1.59, "RPBE": 1.51}, {"member": "Cu", "note": "In r²SCAN+rVV10 and RPBE its lone adatom is another, from a wider search. Its own record lists doubts.", "PBEsol": 0.55, "r²SCAN+rVV10": 0.52, "RPBE": 0.28}, {"member": "Mg", "note": "Its own record lists doubts.", "PBEsol": 1.3, "RPBE": 0.88}, {"member": "Pt", "note": "In r²SCAN+rVV10 its lone adatom is another, from a wider search. Its own record lists doubts.", "PBEsol": 0.89, "r²SCAN+rVV10": 1.26, "RPBE": 1.27}, {"member": "Ru", "note": "Its own record lists doubts.", "PBEsol": 1.35}, {"member": "Sb", "note": "In r²SCAN+rVV10 and RPBE its lone adatom is another, from a wider search. Its own record lists doubts.", "PBEsol": 1.44, "r²SCAN+rVV10": 1.58, "RPBE": 1.31}, {"member": "Zn", "note": "Its own record lists doubts.", "PBEsol": 0.63, "r²SCAN+rVV10": 0.7, "RPBE": 0.28}], "agreement": {"margin": 0.05, "all methods": {"on_each_member's_sign": {"agree": 8, "disagree": 0}, "on_each_pair's_order": {"agree": 23, "disagree": 2, "too_close_to_tell": 3}}, "RPBE against PBEsol": {"on_each_member's_sign": {"agree": 8, "disagree": 0}, "on_each_pair's_order": {"agree": 23, "disagree": 2, "too_close_to_tell": 3}, "mean_difference": -0.196, "mean_absolute_difference_as_percent_of_the_mean_size": 29.1, "mean_absolute_difference_in_changes_between_members_as_percent_of_their_mean_size": 58.7}, "r²SCAN+rVV10 against PBEsol": {"on_each_member's_sign": {"agree": 5, "disagree": 0}, "on_each_pair's_order": {"agree": 9, "disagree": 1}, "mean_difference": 0.128, "mean_absolute_difference_as_percent_of_the_mean_size": 15.7, "mean_absolute_difference_in_changes_between_members_as_percent_of_their_mean_size": 41.4}}}, {"quantity": "binding per atom, against lone adatoms, in eV", "methods_and_checks": ["Slab DFT in our DFT code, on the lowest flat and heaped clusters that a search with learned potentials and DFT found. Each semilocal method relaxed those, and any hybrid's or VASP's values are single points. A positive binding is a gain. One that breaks or much stretches a bond of the slab counts as reacted, and is used only where no other was found, or where most clusters react. A cluster is heaped if an atom sits on top of others, or stands over 1.2 Å above one and clearly further from the slab, so an upright one counts. Any other is called flat, and can be tilted, puckered or even three-dimensional. Either may be a saddle. This method missed our own marks against measurements. In r²SCAN+rVV10, dimers' binding on metals had a median error of 47% (0.09 eV; always guessing the measured median gives 34%), too strong in 6 of 14, with the right sign in 10 of 11 changes over 0.1 eV. Lone atoms' binding, nearly all on metals, had a median error of 26% (0.53 eV; always guessing the measured median gives 15%), too strong in 21 of 26, with the right sign in 48 of 62 changes over 0.1 eV. Whether the flat cluster of six is the lower gave the observed wetting in 50 of 59 pairs, and wrongly said 'wets' in 9 and 'does not wet' in 0, while guessing that metals alone are wetted gets 50. No nitride, silica or passivated face was among these. The search can miss a form's lowest cluster, and the slab, its mesh or a sheet's cell can be too small. A search of twice the effort from another seed, on 25 random pairs whose surface mostly stays intact, ended over 0.1 eV lower for 8 of 129 structures and as much higher for 1 (by at most 1.2 eV, or 11% of that one's binding against free atoms). It found 6 forms that the first hadn't, and missed 3. With a denser mesh (and a metal one layer thicker) or a wider sheet, the binding per atom of 12 clusters of four against free atoms moved by at most 0.09 eV (2%). Heaped less flat moved by at most 0.11 eV (10% of its mean size), but for one case whose new search missed the lowest heap, by 2.0 eV."], "members": [{"member": "Ag", "note": "Its own record lists doubts.", "PBEsol": 0.32, "r²SCAN+rVV10": 0.27, "RPBE": 0.16}, {"member": "Al", "note": "Its own record lists doubts.", "PBEsol": 0.25, "r²SCAN+rVV10": 0.15, "RPBE": 0.17}, {"member": "Au", "note": "Its own record lists doubts.", "PBEsol": 0.23, "r²SCAN+rVV10": 0.19, "RPBE": 0.07}, {"member": "Bi", "note": "In RPBE its lone adatom is another, from a wider search. Its own record lists doubts.", "PBEsol": 0.33, "r²SCAN+rVV10": 0.36, "RPBE": 0.4}, {"member": "Co", "note": "Its own record lists doubts.", "PBEsol": 0.52, "r²SCAN+rVV10": 0.62, "RPBE": 0.48}, {"member": "Cu", "note": "In r²SCAN+rVV10 and RPBE its lone adatom is another, from a wider search. Its own record lists doubts.", "PBEsol": 0.63, "r²SCAN+rVV10": 0.57, "RPBE": 0.33}, {"member": "In", "note": "Its own record lists doubts.", "PBEsol": 0.26, "r²SCAN+rVV10": 0.24, "RPBE": 0.22}, {"member": "Mg", "note": "Its own record lists doubts.", "PBEsol": 0.39, "r²SCAN+rVV10": 0.41, "RPBE": 0.37}, {"member": "Mn", "note": "A reacted structure lies 0.6 eV lower in PBEsol. In r²SCAN+rVV10 its lone adatom is another, from a wider search. Its own record lists doubts.", "PBEsol": 0.56, "r²SCAN+rVV10": 0.53, "RPBE": 0.49}, {"member": "Mo", "note": "Its own record lists doubts.", "PBEsol": 1.17, "r²SCAN+rVV10": 1.03, "RPBE": 1.01}, {"member": "Nb", "note": "Its own record lists doubts.", "PBEsol": 1.22, "r²SCAN+rVV10": 1.1, "RPBE": 1.1}, {"member": "Ni", "note": "In r²SCAN+rVV10 its lone adatom is another, from a wider search. Its own record lists doubts.", "PBEsol": 0.5, "r²SCAN+rVV10": 0.44, "RPBE": 0.44}, {"member": "Pd", "note": "In r²SCAN+rVV10 and RPBE its lone adatom is another, from a wider search. Its own record lists doubts.", "PBEsol": 0.36, "r²SCAN+rVV10": 0.4, "RPBE": 0.24}, {"member": "Pt", "note": "In r²SCAN+rVV10 its lone adatom is another, from a wider search. Its own record lists doubts.", "PBEsol": 0.54, "r²SCAN+rVV10": 0.5, "RPBE": 0.39}, {"member": "Re", "note": "A reacted structure lies 1.7 eV lower in PBEsol. Its own record lists doubts.", "PBEsol": 1.18, "r²SCAN+rVV10": 1.07, "RPBE": 1.01}, {"member": "Rh", "note": "Its own record lists doubts.", "PBEsol": 0.3, "r²SCAN+rVV10": 0.18}, {"member": "Ru", "note": "Its own record lists doubts.", "PBEsol": 0.52, "r²SCAN+rVV10": 0.43}, {"member": "Sb", "note": "In r²SCAN+rVV10 and RPBE its lone adatom is another, from a wider search. Its own record lists doubts.", "PBEsol": 0.3, "r²SCAN+rVV10": 0.31, "RPBE": 0.41}, {"member": "Sn", "note": "Its own record lists doubts.", "PBEsol": 0.03, "r²SCAN+rVV10": -0.08, "RPBE": 0.01}, {"member": "Ta", "note": "A reacted structure lies 0.5 eV lower in PBEsol. Its own record lists doubts.", "PBEsol": 1.31, "r²SCAN+rVV10": 1.24, "RPBE": 1.2}, {"member": "Ti", "note": "A reacted structure lies 0.9 eV lower in PBEsol. In RPBE and r²SCAN+rVV10 its lone adatom is another, from a wider search. Its own record lists doubts.", "PBEsol": 0.79, "r²SCAN+rVV10": 0.56, "RPBE": 0.32}, {"member": "W", "note": "A reacted structure lies 0.6 eV lower in PBEsol. Its own record lists doubts.", "PBEsol": 1.41, "r²SCAN+rVV10": 1.34, "RPBE": 1.26}, {"member": "Zn", "note": "Its own record lists doubts.", "PBEsol": 0.32, "r²SCAN+rVV10": 0.29, "RPBE": 0.2}], "agreement": {"margin": 0.04, "r²SCAN+rVV10 against PBEsol": {"on_each_member's_sign": {"agree": 22, "disagree": 0, "too_close_to_tell": 1}, "on_each_pair's_order": {"agree": 211, "disagree": 2, "too_close_to_tell": 40}, "mean_difference": -0.0561, "mean_absolute_difference_as_percent_of_the_mean_size": 12.6, "mean_absolute_difference_in_changes_between_members_as_percent_of_their_mean_size": 18.3}, "RPBE against PBEsol": {"on_each_member's_sign": {"agree": 20, "disagree": 0, "too_close_to_tell": 1}, "on_each_pair's_order": {"agree": 161, "disagree": 15, "too_close_to_tell": 34}, "mean_difference": -0.111, "mean_absolute_difference_as_percent_of_the_mean_size": 21.4, "mean_absolute_difference_in_changes_between_members_as_percent_of_their_mean_size": 27.9}}}, {"quantity": "energy per atom over the bulk metal, in eV", "methods_and_checks": ["Slab DFT in our DFT code, on the lowest flat and heaped clusters that a search with learned potentials and DFT found. Each semilocal method relaxed those, and any hybrid's or VASP's values are single points. A positive binding is a gain. One that breaks or much stretches a bond of the slab counts as reacted, and is used only where no other was found, or where most clusters react. A cluster is heaped if an atom sits on top of others, or stands over 1.2 Å above one and clearly further from the slab, so an upright one counts. Any other is called flat, and can be tilted, puckered or even three-dimensional. Either may be a saddle. This method missed our own marks against measurements. In r²SCAN+rVV10, dimers' binding on metals had a median error of 47% (0.09 eV; always guessing the measured median gives 34%), too strong in 6 of 14, with the right sign in 10 of 11 changes over 0.1 eV. Lone atoms' binding, nearly all on metals, had a median error of 26% (0.53 eV; always guessing the measured median gives 15%), too strong in 21 of 26, with the right sign in 48 of 62 changes over 0.1 eV. Whether the flat cluster of six is the lower gave the observed wetting in 50 of 59 pairs, and wrongly said 'wets' in 9 and 'does not wet' in 0, while guessing that metals alone are wetted gets 50. No nitride, silica or passivated face was among these. The search can miss a form's lowest cluster, and the slab, its mesh or a sheet's cell can be too small. A search of twice the effort from another seed, on 25 random pairs whose surface mostly stays intact, ended over 0.1 eV lower for 8 of 129 structures and as much higher for 1 (by at most 1.2 eV, or 11% of that one's binding against free atoms). It found 6 forms that the first hadn't, and missed 3. With a denser mesh (and a metal one layer thicker) or a wider sheet, the binding per atom of 12 clusters of four against free atoms moved by at most 0.09 eV (2%). Heaped less flat moved by at most 0.11 eV (10% of its mean size), but for one case whose new search missed the lowest heap, by 2.0 eV."], "members": [{"member": "Ag", "note": "Its own record lists doubts.", "PBEsol": 0.84, "r²SCAN+rVV10": 0.88, "RPBE": 0.54}, {"member": "Al", "note": "Its own record lists doubts.", "PBEsol": 0.2, "r²SCAN+rVV10": 0.21, "RPBE": 0.36}, {"member": "Au", "note": "Its own record lists doubts.", "PBEsol": 0.43, "r²SCAN+rVV10": 0.37, "RPBE": 0.04}, {"member": "Co", "note": "Its own record lists doubts.", "PBEsol": 1.4, "r²SCAN+rVV10": 1.39, "RPBE": 1.37}, {"member": "Cu", "note": "In r²SCAN+rVV10 and RPBE its lone adatom is another, from a wider search. Its own record lists doubts.", "PBEsol": 1.05, "r²SCAN+rVV10": 1.11, "RPBE": 0.94}, {"member": "Mg", "note": "Its own record lists doubts.", "PBEsol": 0.09, "r²SCAN+rVV10": 0.08, "RPBE": 0.28}, {"member": "Mo", "note": "Its own record lists doubts.", "PBEsol": 2.06, "r²SCAN+rVV10": 2.12, "RPBE": 2.04}, {"member": "Nb", "note": "Its own record lists doubts.", "PBEsol": 1.51, "r²SCAN+rVV10": 1.54, "RPBE": 1.56}, {"member": "Ni", "note": "In r²SCAN+rVV10 its lone adatom is another, from a wider search. Its own record lists doubts.", "PBEsol": 1.0, "r²SCAN+rVV10": 1.11, "RPBE": 0.97}, {"member": "Pd", "note": "In r²SCAN+rVV10 and RPBE its lone adatom is another, from a wider search. Its own record lists doubts.", "PBEsol": 0.73, "r²SCAN+rVV10": 0.7, "RPBE": 0.45}, {"member": "Pt", "note": "In r²SCAN+rVV10 its lone adatom is another, from a wider search. Its own record lists doubts.", "PBEsol": 0.71, "r²SCAN+rVV10": 0.53, "RPBE": 0.23}, {"member": "Re", "note": "A reacted structure lies 1.7 eV lower in PBEsol. Its own record lists doubts.", "PBEsol": 2.62, "r²SCAN+rVV10": 2.64, "RPBE": 2.52}, {"member": "Rh", "note": "Its own record lists doubts.", "PBEsol": 1.14, "r²SCAN+rVV10": 1.13}, {"member": "Ru", "note": "Its own record lists doubts.", "PBEsol": 1.83, "r²SCAN+rVV10": 1.76}, {"member": "Ta", "note": "A reacted structure lies 0.5 eV lower in PBEsol. Its own record lists doubts.", "PBEsol": 1.88, "r²SCAN+rVV10": 1.98, "RPBE": 1.95}, {"member": "Ti", "note": "A reacted structure lies 0.9 eV lower in PBEsol. In RPBE and r²SCAN+rVV10 its lone adatom is another, from a wider search. Its own record lists doubts.", "PBEsol": 0.77, "r²SCAN+rVV10": 0.76, "RPBE": 0.92}, {"member": "W", "note": "A reacted structure lies 0.6 eV lower in PBEsol. Its own record lists doubts.", "PBEsol": 2.66, "r²SCAN+rVV10": 2.81, "RPBE": 2.67}, {"member": "Zn", "note": "Its own record lists doubts.", "PBEsol": 0.57, "r²SCAN+rVV10": 0.59, "RPBE": 0.39}], "agreement": {"margin": 0.04, "r²SCAN+rVV10 against PBEsol": {"on_each_member's_sign": {"agree": 18, "disagree": 0}, "on_each_pair's_order": {"agree": 146, "disagree": 1, "too_close_to_tell": 6}, "mean_difference": 0.0122, "mean_absolute_difference_as_percent_of_the_mean_size": 4.6, "mean_absolute_difference_in_changes_between_members_as_percent_of_their_mean_size": 9.4}, "RPBE against PBEsol": {"on_each_member's_sign": {"agree": 15, "disagree": 0, "too_close_to_tell": 1}, "on_each_pair's_order": {"agree": 108, "disagree": 6, "too_close_to_tell": 6}, "mean_difference": -0.0806, "mean_absolute_difference_as_percent_of_the_mean_size": 13.8, "mean_absolute_difference_in_changes_between_members_as_percent_of_their_mean_size": 25.3}}}]}